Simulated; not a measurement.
{"formula": "FrLaHgSe3", "space_group": "Cmcm", "property": "Bader charges", "method": {"name": "r²SCAN+rVV10, with Bader's analysis of the density", "program": "our DFT code", "known_error": "In our tests on over 100 crystals, our DFT code's and VASP's mean charges of an element differed by 0.01 e in the median, and by about 0.3 e at most, in perchlorates, where our DFT code's match a calculation with all the electrons."}, "notes": ["A Bader charge is not an oxidation state: in a salt it's usually smaller, and in an alloy it also counts how the atoms share the space.", "Our own script averages the atoms' charges, and gives any maximum of the density on a bond between two like atoms of a non-metal or metalloid to those atoms.", "The values leave out spin–orbit coupling.", "The remaining notes are on the crystal's structure and ground state.", "Nearly all the compounds of Fr from which the hull is built are copies of like elements' compounds, so a missing competing phase is likelier than usual.", "The gap in r²SCAN+rVV10 is typically 20 to 30% too narrow, by our tests.", "With spin–orbit coupling a gap in r²SCAN+rVV10 is usually too narrow, so it needn't be nearer the real one than the gap without."], "structure": {"cell": {"a": 4.429, "b": 16.017, "c": 11.442}, "sites": [["Fr", "4c", 0, 0.258, 0.25], ["La", "4a", 0, 0, 0], ["Hg", "4c", 0, 0.5459, 0.25], ["Se", "4c", 0, 0.9406, 0.25], ["Se", "8f", 0, 0.3756, 0.5498]], "relaxed_in": "r²SCAN+rVV10", "starting_structure": "a guess, made by putting other elements into another crystal's structure, with its cell estimated from like compounds, by learned potentials and a fit to DFT's volumes"}, "values": {"mean_charges_e": {"Fr": 0.82, "La": 1.85, "Hg": 0.24, "Se": -0.97}, "mean_basin_volumes_Å3": {"Fr": 42.7, "La": 21.8, "Hg": 25.1, "Se": 37.8}}, "ground_state": {"method": "r²SCAN+rVV10", "program": "our DFT code", "energy_above_hull_meV_per_atom": 0, "magnetic_order": "none"}, "run_times": {"this_property": ["Our DFT code, r²SCAN+rVV10 single point with Bader charges (12 atoms, 120 k-points): 1.7 min on 4 vCPUs (Intel Xeon)."]}}